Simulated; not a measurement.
{"formula": "Ra2AcAg5S6", "space_group": "C2/m", "property": "Bader charges", "method": {"name": "r²SCAN+rVV10, with Bader's analysis of the density", "program": "our DFT code", "known_error": "In our tests on over 100 crystals, our DFT code's and VASP's mean charges of an element differed by 0.01 e in the median, and by about 0.3 e at most, in perchlorates, where our DFT code's match a calculation with all the electrons."}, "notes": ["Sites are numbered by element in the order of the structure's list, and are given only where an element's atoms differ by 0.05 e or more.", "A Bader charge is not an oxidation state: in a salt it's usually smaller, and in an alloy it also counts how the atoms share the space.", "Our own script averages the atoms' charges, and gives any maximum of the density on a bond between two like atoms of a non-metal or metalloid to those atoms.", "The values leave out spin–orbit coupling.", "The remaining notes are on the crystal's structure and ground state.", "Nearly all the compounds of Ra from which the hull is built are copies of like elements' compounds, so a missing competing phase is likelier than usual.", "r²SCAN+rVV10 puts Cu's and Ag's filled d levels too high, so such a compound's gap is typically 0.6 to 1.1 eV too narrow, and can close."], "structure": {"cell": {"a": 14.063, "b": 4.364, "c": 11.252, "beta": 93.09}, "sites": [["Ag", "2a", 0, 0, 0], ["Ag", "4i", 0.0265, 0, 0.2517], ["Ag", "4i", 0.3638, 0, 0.0327], ["Ra", "4i", 0.2464, 0, 0.719], ["Ac", "2d", 0, 0.5, 0.5], ["S", "4i", 0.1365, 0, 0.4449], ["S", "4i", 0.16, 0, 0.0893], ["S", "4i", 0.4241, 0, 0.2497]], "relaxed_in": "r²SCAN+rVV10", "starting_structure": "a guess, made by putting other elements into another crystal's structure, with its cell estimated from like compounds, by learned potentials and a fit to DFT's volumes"}, "values": {"mean_charges_e": {"Ag": 0.32, "Ra": 1.52, "Ac": 2.02, "S": -1.11}, "charges_of_unlike_sites_e": {"Ag1": 0.3, "Ag2": 0.29, "Ag3": 0.36, "S1": -1.31, "S2": -0.92, "S3": -1.09}, "mean_basin_volumes_Å3": {"Ag": 19.9, "Ra": 29.8, "Ac": 23.8, "S": 26.9}}, "ground_state": {"method": "r²SCAN+rVV10", "program": "our DFT code", "energy_above_hull_meV_per_atom": 0, "magnetic_order": "none"}, "run_times": {"this_property": ["Our DFT code, r²SCAN+rVV10 single point with Bader charges (14 atoms, 120 k-points): 28 s on 16 vCPUs (Intel Xeon)."]}}